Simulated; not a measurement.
{"formula": "CaPd5Sn3", "space_group": "Cmcm", "property": "plasma frequency and Fermi velocity", "method": {"name": "r²SCAN", "program": "The DFT code and BoltzTraP2 26.3.1", "known_error": "In our tests on 28 metals, its plasma frequencies missed the measured ones by 13% in the median and were mostly too high, most of all in the magnets Fe and FeSn, at 1.7 and 2.6 times the measured."}, "notes": ["BoltzTraP2 interpolated the bands from 714 irreducible k-points. The sums over the Fermi surface are at 300 K, without spin–orbit coupling. The plasma frequency is Drude's, unscreened. All electrons are taken to have one mean free path λ, which isn't calculated. Correlations that make electrons heavier are left out."], "caution": "The crystal's structure or ground state is in some doubt; see the notes after the results.", "values": {"plasma_frequency_eV": 3.31, "rms_fermi_velocity_1e5_m_per_s": 4.62, "resistivity_times_mean_free_path_1e-16_ohm_m2": 22.7, "lowest_plasma_frequency_eV": 2.87, "highest_plasma_frequency_eV": 3.61, "resistivity_times_mean_free_path_along_best_axis_1e-16_ohm_m2": 19.7, "resistivity_times_mean_free_path_along_worst_axis_1e-16_ohm_m2": 28.6}, "structure": {"cell": {"a": 4.004, "b": 13.998, "c": 13.388}, "sites": [["Ca", "4c", 0, 0.1126, 0.25], ["Pd", "4a", 0, 0, 0], ["Pd", "8f", 0, 0.1949, 0.5653], ["Pd", "8f", 0, 0.452, 0.1448], ["Sn", "4c", 0, 0.8721, 0.25], ["Sn", "8f", 0, 0.3785, 0.5465]], "relaxed_in": "r²SCAN", "starting_structure": "a guess, made by putting other elements into a known structure and scaling its cell"}, "ground_state": {"method": "r²SCAN", "program": "dft", "energy_above_hull_meV_per_atom": 84, "magnetic_order": "none"}, "notes_on_the_results": {"notes": ["The plasma frequency is 3.61 eV along a, 3.39 along c and 2.87 along b, with a root mean square of 3.31. On their own k-mesh, these sums have 0.41 states per eV and atom at the Fermi level.", "The resistivity times λ is 19.7 × 10⁻¹⁶ Ω m² along a, 21.5 along c and 28.6 along b, with a harmonic mean of 22.7.", "The remaining notes are on the crystal's structure and ground state.", "The crystal's relaxation moved far from the starting structure."]}, "run_times": {"this_property": ["r²SCAN single point with band energies, 8 runs (18 atoms, 180 k-points): from 22 s (bands at 357 k-points) to 2.1 min (bands at 320 k-points) on 16 vCPUs, summing to 7.2 min.", "BoltzTraP2, band interpolation and Boltzmann transport, 4 runs (18 atoms, 8 bands): from 2 s (50 irreducible k-points) to 5 s (714 irreducible k-points) on 4 vCPUs (AMD EPYC), summing to 14 s.", "Together these used 1.9 vCPU-hours."]}}